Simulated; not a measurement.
{"title": "In (adatom) + As (top layer) → In (top layer) + As (adatom), on Si(001)-2×1, with its top layer of As", "sort": "incorporation of an adatom", "process": "epitaxy on Si from the vapour, or its doping, pretreatment or contamination", "equation": "In (adatom) + As (top layer) → In (top layer) + As (adatom)", "surface": "Si(001)-2×1, with its top layer of As: rows of dimers, eight to a cell. It is clean.", "series": [{"series": "incorporation of an adatom, as the dopant changes (crystal: Si; face: (001)-2×1; cover: none; top layers: with its top layer of As)", "what_changes": "the dopant", "here": "In"}, {"series": "incorporation of an adatom, as the top layers change (dopant: In; crystal: Si; face: (001)-2×1; cover: none)", "what_changes": "the top layers", "here": "with its top layer of As"}], "method": {"slab": "The slab has 7 atomic layers, and was built at the bulk's r²SCAN+rVV10 lattice constants. Its lowest two layers are held, as is the underside's ending of H. The top's reconstruction and cover were chosen, and weren't tested against others. For this record DFT relaxed all but the 64 held atoms of the slab's 145 (InSi₉₆As₁₆H₃₂), in a periodic cell of 15.37 by 15.37 Å at 90° (2.36 nm²) that is 25 Å high.", "dft": "Plane-wave PAW DFT in our DFT code, with a cutoff of 510 eV (around which the plane waves fade out), the single k-point (0.25, 0.25), Gaussian smearing of 0.02 eV and a dipole correction. Structures were converged on r²SCAN+rVV10's own forces, to 0.03 eV/Å unless a doubt says otherwise, by our optimiser, in which a learned potential only chooses the next point. Each energy is then a single point with a search for lower electronic states, magnetic ones included. The values in HSE06-D3(BJ), rev-vdW-DF2 and RPBE are such single points on r²SCAN+rVV10's structures, and not those methods' own minima or saddles. RPBE has no dispersion term, so can put a state that dispersion binds, as it does a large adsorbed molecule, far too high.", "search": "Where a state's sites or forms were searched, that was done with the potential PET-MAD (PET-MAD-S 1.6, learned from r²SCAN without spin), with D3(BJ) added. DFT relaxed the lowest few, and its lowest is given, passing over any that were seen to have split or swapped atoms. A lower form may exist. Further starts, with the atom inside an opened dimer, were built by rule.", "warnings": "The optimiser's points go through the program's interface for dynamics, which can warn of a trajectory's energy whenever the search jumps to an unrelated structure. A real change of electronic state at a given structure shows against its single point, and is then listed as a doubt."}, "known_errors": ["This sort of energy hasn't been checked against measurements.", "On our structures, mostly of non-metals, VASP's single points repeated 133 of r²SCAN+rVV10's barriers to 0.008 eV on average (1% of their mean size), and 159 reaction energies to 0.012 eV (1%). A finer k-mesh moved such values by under 0.01 eV on average (under 1%), and by 0.17 eV at most.", "Energies are electronic ones, extrapolated to no smearing, with no zero-point, thermal or entropy terms and no spin–orbit coupling. They hold for this slab and coverage, and the slab's size wasn't varied for this case."], "doubts": ["Some of these results are doubtful; see the notes after them."], "values": [{"quantity": "incorporation energy", "definition": "The change in energy as an adatom of In and one As atom of the top layer swap roles, which is negative where that is favoured. Each adatom is in the lowest place that was found near the site, other than those in which it enters the lattice, which can be lower, and apart from any that only this narrow cell allows. The displaced atom is kept out of the dopant's own bonds to the layer below, where it can lie lower. No path between the two was calculated.", "eV": {"r²SCAN+rVV10": 0.53, "HSE06-D3(BJ)": 0.51, "rev-vdW-DF2": 0.67, "RPBE": 0.66}, "agreement": "The slab's 3 methods with dispersion agree on the sign, and span 0.16 eV, or 30% of r²SCAN+rVV10's value. RPBE, without dispersion, has the same sign as r²SCAN+rVV10."}], "states": {"about": "All of these are r²SCAN+rVV10's, unless a key names another method. An atom's number is its place in the cell, and a bonded neighbour is any atom within about 1.3 times the sum of the covalent radii, which at a saddle can be a mere contact. Bader's charges are left out where their basins were doubtful, and on a slab with covalent bonds between like atoms, where their signs can mislead. Löwdin's are on another scale, and are too positive by the electrons that their orbitals miss, as their mean shows. Atoms' moments are Hirshfeld's. A slab's gap and edges are those of the whole thin slab at its k-points, surface states and underside included, so they aren't the material's own. Those points omit Γ, so they can overstate even the slab's gap, and serve only to compare states. The dipole is the whole cell's, and is positive where its positive end is on top.", "each": [{"state": "In as an adatom", "formula": "InSi₉₆As₁₆H₃₂", "forms_relaxed_by_dft": 6, "bonded_neighbours_Å": {"In145": "As12 2.68, As11 2.68", "As11": "Si23 2.41, Si27 2.42, In145 2.68"}, "loewdin_charges_e": {"In145": 0.32, "As11": -0.2, "mean of all atoms": 0.04}, "moments_muB": {"cell": 1.0, "In145": 0.46, "As11": 0.15, "As12": 0.15}, "gap_eV": {"r²SCAN+rVV10": 0.83, "HSE06-D3(BJ)": 1.09}, "band_edges_from_the_vacuum_eV": {"r²SCAN+rVV10": {"highest_filled": -5.25, "lowest_empty": -4.41}, "HSE06-D3(BJ)": {"highest_filled": -5.35, "lowest_empty": -4.26}}, "dipole_e_Å": -0.44, "positions_Å": "As11 7.28 7.69 15.17; As12 11.93 7.69 15.17; Si23 7.76 5.78 13.77; Si27 7.75 9.60 13.75; In145 9.61 8.16 16.41"}, {"state": "In in the top layer, and the As atom that it displaced as an adatom nearby", "formula": "InSi₉₆As₁₆H₃₂", "forms_relaxed_by_dft": 9, "bonded_neighbours_Å": {"As145": "As8 2.43, As7 2.44", "In11": "Si23 2.58, Si27 2.58, As12 2.67"}, "loewdin_charges_e": {"As145": 0.05, "In11": 0.29, "mean of all atoms": 0.04}, "moments_muB": {"cell": 1.0, "As145": 0.68}, "gap_eV": {"r²SCAN+rVV10": 1.03, "HSE06-D3(BJ)": 1.45}, "band_edges_from_the_vacuum_eV": {"r²SCAN+rVV10": {"highest_filled": -5.6, "lowest_empty": -4.56}, "HSE06-D3(BJ)": {"highest_filled": -5.79, "lowest_empty": -4.35}}, "dipole_e_Å": -0.47, "positions_Å": "As7 7.49 3.65 15.22; As8 11.65 3.84 15.21; In11 8.65 7.63 14.93; As12 11.29 7.70 15.26; Si23 7.68 5.53 13.79; Si27 7.79 9.80 13.81; As145 9.55 4.27 16.38"}]}, "notes_on_the_results": {"doubts": ["The slab is bonded otherwise in the state “In in the top layer, and the As atom that it displaced as an adatom nearby” than in “In as an adatom” (As7–As8 parted), so the energy between them includes that rebuilding."]}, "run_times": ["relaxations with the learned potential PET-MAD and D3(BJ), 2 runs (145 atoms): 241 to 756 s each on 8 vCPUs (AMD EPYC).", "r²SCAN+rVV10 relaxation in our DFT code, with the learned potential PET-MAD choosing the steps, 15 runs (145 atoms): 307 to 2,143 s each on 16 vCPUs (AMD EPYC, Intel Xeon).", "r²SCAN+rVV10 single point in our DFT code, with a search for lower electronic states, 15 runs (145 atoms): 163 to 761 s each on 16 vCPUs (AMD EPYC, Intel Xeon).", "rev-vdW-DF2 single point in our DFT code, with a search for lower electronic states, 2 runs (145 atoms): 213 to 702 s each on 16 vCPUs (Intel Xeon).", "RPBE single point in our DFT code, with a search for lower electronic states, 2 runs (145 atoms): 99 to 240 s each on 16 vCPUs (AMD EPYC, Intel Xeon).", "HSE06-D3(BJ) single point in our DFT code, with a search for lower electronic states (145 atoms): 26 s on one H100.", "HSE06-D3(BJ) single point in our DFT code, with a search for lower electronic states (145 atoms): 1,058 s on 16 vCPUs (Intel Xeon)."]}